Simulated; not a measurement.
{"film": "amorphous In–Ga–Zn oxide (In:Ga:Zn = 1:3:6)", "defect": "one added O", "series": "Added O atoms in amorphous In–Ga–Zn oxide (In:Ga:Zn = 1:3:6), from site to site", "method": "Plane-wave PAW DFT in our DFT code, at the one k-point (¼, ¼, ¼) and at the film's own fixed lattice. r²SCAN found the structures, with the middle of a smooth cutoff at 330 eV in the searches and then at 540 eV. HSE06, DD-PBE0 and HISS are single points at those structures, at 510 eV. DD-PBE0 has 1/ε∞ = 0.288 of exact exchange, by the film's calculated ε∞, and HISS is a double range-separated hybrid. An even number of electrons was relaxed without spin, and then tested for a lower magnetic state in r²SCAN, but in the hybrids only at a peroxide's saddles with a narrow gap. \"HSE06, relaxed\" is no single point, but has each structure converged again in HSE06. At each charge DFT relaxed starting structures about the site. Where a first round of those gave a form of the wanted sort, with an even number of electrons, a learned potential proposed more. The lowest form of that sort was taken, which needn't be the lowest in the cell. Where hops were searched, it then settled, step by step, into any lower minimum that it reaches with its charge kept, either over less than 0.2 eV or, if that minimum is no hop away, by a way no higher than its lowest hop. The film wasn't annealed about it. At −2 the added O is an oxide ion like the rest, and is taken to be the one that is left over when all O are matched to the perfect film's sites by the least movement. At 0 two O are bonded, as a peroxide. The first starts lay within about 3.5 Å of the chosen O, and were followed wherever they relaxed to. The charge −1, which has one hole within 4.2 Å of the added O, was searched from their forms. A single hole counts as trapped if two atoms have at least 0.45 of its spin in r²SCAN, by Hirshfeld's moments. r²SCAN tends to spread a hole, and to distort the film too little about it. It may find none where a hybrid would, and the hybrids' single points may bind one too weakly. That, or a missed form, would make the correlation energy U too low. So a hole was also relaxed in HSE06 directly, with the metals pushed back from one O near the defect, and the spin set there. It began from r²SCAN's lowest minimum, or from the form with no hole, and r²SCAN's starts may include its result. In \"HSE06, relaxed\", levels and comparisons between sites take the lower of the two forms, unless that hole went over 4.2 Å away. Where it's over 0.1 eV the lower, those comparisons leave out the other methods' values that involve this charge, as a film's means always do. They leave out those values in every method where HSE06's hole didn't stay at the defect, and r²SCAN's lies over 0.2 eV above one that spread or went elsewhere. A hop moves the defect by over 1.5 Å, or changes which anions are bonded to each other. It keeps its charge all the way, and in r²SCAN has a barrier back of at least 0.15 eV. Ways on which the charge leaves for a band weren't aimed at, and don't count. An oxide ion often moves by pushing on the next, so any O within 3 Å of it may make that move. But where the spare's own place moves no more than 1.5 Å, it's called a rearrangement, and isn't ranked among the ion's hops. A peroxide's paths were searched without spin, so a lower one on which its two holes part would be missed. A hop's barrier is r²SCAN's highest saddle over the start, with no zero-point energy or correction for images. Where it has several, those within 0.1 eV of that one were tested too, and some lower ones, as where its prefactor is large. So was every saddle at which a peroxide's bond is over 1.6 Å long, or shared with a third O, as the hybrids raise those. Its rate adds the waiting time over any of them that lengthens the wait by a quarter or more in some method. An untested one may still be the slowest. A rate is along that one way, and counts no time in any minimum but the start. A hop's end may fall further. A single hop may be undone, so these aren't the activation energies of diffusion. Climbing-image nudged elastic bands (NEBs) ran towards the likeliest neighbouring minima. A saddle was sought at each hump, and any that converged was relaxed down both sides, until saddles, or NEBs with no hump, joined the two ends, or a few rounds had run. The lowest hops found are given, with each sort of end in turn. Rates are from harmonic transition-state theory with quantum modes and no thermal expansion, times Skodje and Truhlar's tunnelling factor for a parabolic barrier. A prefactor is one saddle's rate divided by exp(−barrier/kT), so it includes the zero-point energy, which the barrier leaves out. Every method's rate has r²SCAN's prefactor, in which any other mode within 15 cm⁻¹ of zero counts as 15. The modes are the whole cell's, at the lower cutoff. Structures and charges are r²SCAN's. A way that was still unjoined after a few rounds of NEBs was dropped, unless those put it under every joined hop, in which case more were run. In, Ga and Zn count as bonded to O, F or N within 2.65, 2.35 and 2.5 Å, and to Cl within 0.35 more. Two anions are bonded within 2.1 Å, or 2.3 with Cl. A metal's count of O leaves out an added O₂. Its bond to O is broken or made if it passes that length by 0.15 Å on both sides.", "film's_making": "The film is modelled by 8 cubic, periodic and stoichiometric cells of 154 atoms, with no surface and no hydrogen of their own. A learned potential cooled each from a melt, at 10 K/ps from 1,900 to 700 K, at no pressure. r²SCAN relaxed the cells to zero pressure, though a cube keeps a shear stress of about 1 GPa, and aged them: it put a vacancy (neutral, and +2) or a proton at each O, or a hydride beside each metal atom, relaxed, undid that and relaxed again, and kept any form that was over 0.04 eV lower with no O–O or metal–metal bond. A wider search can still find lower ones. A sputtered or ALD film isn't made so, and its structure may differ.", "known_errors": "At 14 sites of seven such defects in two compositions, r²SCAN's search was repeated with about twice the starts and paths. Two, of F and Cl in an O's place, found lower starts and hadn't ended. Of the others' 14 lowest barriers, eight stayed within 0.05 eV, and six fell, by 3 to 23%, so a lower hop is often missed. Converged again in cells four times as large, in r²SCAN at the lower cutoff, 13 barriers moved by 0.06 eV (root mean square; 4% of their mean), and one of them by about 20%. Another, which moves 26 atoms, didn't converge there. At the same structures, 94 r²SCAN barriers, none of them O₂'s, differed in VASP by 0.05 eV (root mean square; 4% of their mean), and the oxide ion's by 9%. Against the RPA at the same structures, 131 barriers of F, Cl, N₂ and the oxide ion differed by 8% in r²SCAN, 4% in HSE06, 5% in DD-PBE0 and 14% in HISS (root mean squares, over their mean of 1.3 eV). But 31 of a peroxide were on average 5% under the RPA's in r²SCAN, and 28% over it in HSE06, 33% in DD-PBE0 and 55% in HISS. These defects' prefactors weren't tested, and nor was the harmonic approximation.", "lab_check": "We know of no measured barrier or rate that is surely this defect's, so these values are unchecked.", "cell": {"atoms": "In7 Ga21 Zn42 O84", "side_Å": 12.38, "film's_density_g/cm³": 5.44}, "site": "cell 2, site 146, an O that was chosen at random, apart from its cell's others", "charges": [{"charge": "−2", "start": {"it_is": "an oxide ion", "its_anions": [{"atom": "O", "its_metals_(and_how_many_O_each_has)": "Ga at 1.80 Å (4 O), Ga at 1.85 Å (5 O), In at 2.30 Å (6 O)", "Bader_charge_e": -1.33}]}, "other_charges'_lowest_forms,_with_electrons_at_the_conduction_edge": {"0": {"away_Å": 4.7, "over_this_start,_with_that_move_but_no_barrier_eV": {"r²SCAN": 1.8, "HSE06": 2.23, "DD-PBE0": 3.14, "HISS": 3.07, "HSE06, relaxed": 2.27}}, "−1": {"away_Å": 0.2, "over_this_start,_with_that_move_but_no_barrier_eV": {"HSE06, relaxed": 1.91}}}, "search": "22 relaxations at neighbouring places, 18 NEBs and 13 saddles, some of which may be the same", "hops": [{"hop": "the spare oxide ion moves on", "the_spare's_place_moves,_whichever_O_takes_it,_by_Å": 4.05, "saddles_on_the_way": 1, "film's_change": {"furthest_move": "O by 1.68 Å", "move_over_0.5_Å": "5 O, 1 Ga and 1 Zn", "bonds_broken": "2 Ga–O and 2 Zn–O", "bonds_made": "2 Ga–O and 5 Zn–O"}, "saddle": {"its_unstable_mode_moves_most": "Ga", "moving_O's_metals": "Ga at 1.88 Å (4 O), Ga at 2.07 Å (5 O), In at 2.33 Å (6 O)", "atoms_within_3.5_Å_of_the_moving_O_xyz": "O 0.00 0.00 0.00; Ga 0.49 -0.04 -1.81; Ga -1.96 -0.65 -0.14; In 0.66 -1.98 1.04; Ga 1.03 2.01 0.91; O -1.07 -2.42 -0.25; O -0.30 1.50 -2.40; O 2.17 -0.62 -1.76; O -0.61 2.79 0.78; O -1.81 0.45 2.32; O -2.80 1.07 -0.18; O 1.62 1.34 2.46; O 2.65 -1.23 1.51; O 0.07 -1.56 -2.96; O -2.55 -0.92 -1.97; In -1.77 2.75 -0.97; O 0.29 -1.54 3.07", "imaginary_wavenumber_cm⁻¹": 125}, "end": {"it_is": "an oxide ion", "its_anions": [{"atom": "O", "its_metals_(and_how_many_O_each_has)": "Zn at 1.95 Å (4 O), Zn at 2.02 Å (5 O), Ga at 2.07 Å (5 O), In at 2.34 Å (6 O)", "Bader_charge_e": -1.32}]}, "end_over_the_start_eV": {"r²SCAN": 0.39, "HSE06": 0.47, "DD-PBE0": 0.49, "HISS": 0.66, "HSE06, relaxed": 0.47}, "barrier_eV": {"r²SCAN": 0.96, "HSE06": 1.11, "DD-PBE0": 1.18, "HISS": 1.44, "HSE06, relaxed": 1.12}, "barrier's_range_across_methods": {"eV": 0.48, "percent_of_their_mean": 41}, "zero-point_change_eV": -0.12, "rates": {"100 °C": {"prefactor_THz": 230.0, "log10_of_the_rate_per_second": {"r²SCAN": 1.5, "HSE06": -0.7, "DD-PBE0": -1.5, "HISS": -5.1, "HSE06, relaxed": -0.8}, "range_in_decades": 6.5}, "250 °C": {"prefactor_THz": 140.0, "log10_of_the_rate_per_second": {"r²SCAN": 4.9, "HSE06": 3.4, "DD-PBE0": 2.8, "HISS": 0.3, "HSE06, relaxed": 3.4}, "range_in_decades": 4.6}, "400 °C": {"prefactor_THz": 120.0, "log10_of_the_rate_per_second": {"r²SCAN": 6.9, "HSE06": 5.7, "DD-PBE0": 5.2, "HISS": 3.3, "HSE06, relaxed": 5.7}, "range_in_decades": 3.6}}}, {"hop": "the spare oxide ion moves on", "the_spare's_place_moves,_whichever_O_takes_it,_by_Å": 3.05, "saddles_on_the_way": 1, "film's_change": {"furthest_move": "O by 2.10 Å", "move_over_0.5_Å": "4 O, 1 Ga and 1 Zn", "bonds_broken": "1 In–O, 1 Ga–O and 2 Zn–O", "bonds_made": "2 Ga–O and 5 Zn–O"}, "saddle": {"its_unstable_mode_moves_most": "O", "moving_O's_metals": "Ga at 1.80 Å (5 O), In at 2.06 Å (5 O)", "atoms_within_3.5_Å_of_the_moving_O_xyz": "O 0.00 0.00 0.00; Ga 0.22 1.76 0.30; In -0.29 -2.03 0.19; Ga 1.93 -0.27 1.78; O 1.66 1.51 1.55; O 1.73 -1.90 0.95; O -1.66 -1.76 -1.42; O -1.66 2.28 -0.10; Ga -0.77 -0.74 -2.71; O 0.93 -1.25 -2.56; O 0.92 2.82 -1.05; O -0.88 -2.15 2.17; O -3.02 -0.18 1.41", "imaginary_wavenumber_cm⁻¹": 159}, "end": {"it_is": "an oxide ion", "its_anions": [{"atom": "O", "its_metals_(and_how_many_O_each_has)": "Ga at 1.86 Å (5 O), Ga at 1.92 Å (5 O), Zn at 2.11 Å (5 O)", "Bader_charge_e": -1.33}]}, "end_over_the_start_eV": {"r²SCAN": 0.87, "HSE06": 0.97, "DD-PBE0": 1.02, "HISS": 1.28, "HSE06, relaxed": 0.97}, "barrier_eV": {"r²SCAN": 1.17, "HSE06": 1.28, "DD-PBE0": 1.33, "HISS": 1.52, "HSE06, relaxed": 1.28}, "barrier's_range_across_methods": {"eV": 0.35, "percent_of_their_mean": 26}, "zero-point_change_eV": -0.08, "rates": {"100 °C": {"prefactor_THz": 63.0, "log10_of_the_rate_per_second": {"r²SCAN": -2.0, "HSE06": -3.5, "DD-PBE0": -4.1, "HISS": -6.7, "HSE06, relaxed": -3.5}, "range_in_decades": 4.7}, "250 °C": {"prefactor_THz": 46.0, "log10_of_the_rate_per_second": {"r²SCAN": 2.4, "HSE06": 1.3, "DD-PBE0": 0.9, "HISS": -0.9, "HSE06, relaxed": 1.3}, "range_in_decades": 3.4}, "400 °C": {"prefactor_THz": 41.0, "log10_of_the_rate_per_second": {"r²SCAN": 4.9, "HSE06": 4.0, "DD-PBE0": 3.7, "HISS": 2.3, "HSE06, relaxed": 4.0}, "range_in_decades": 2.6}}}], "barriers_of_the_other_hops_that_were_found,_in_r²SCAN_at_the_lower_cutoff_eV": [1.24, 2.16]}, {"charge": "0", "start": {"it_is": "a peroxide ion", "bonds": ["O–O at 1.482 Å"], "its_anions": [{"atom": "O", "its_metals_(and_how_many_O_each_has)": "Zn at 2.06 Å (4 O), Zn at 2.10 Å (4 O), Ga at 2.20 Å (5 O)", "Bader_charge_e": -0.74}, {"atom": "O", "its_metals_(and_how_many_O_each_has)": "Zn at 2.01 Å (5 O), Zn at 2.05 Å (4 O)", "Bader_charge_e": -0.7}]}, "other_charges'_lowest_forms,_with_electrons_at_the_conduction_edge": {"−1": {"away_Å": 4.7, "over_this_start,_with_that_move_but_no_barrier_eV": {"HSE06, relaxed": -0.36}}, "−2": {"away_Å": 4.7, "over_this_start,_with_that_move_but_no_barrier_eV": {"r²SCAN": -1.8, "HSE06": -2.23, "DD-PBE0": -3.14, "HISS": -3.07, "HSE06, relaxed": -2.27}}}, "search": "36 relaxations at neighbouring places, 14 NEBs and 20 saddles, some of which may be the same", "hops": [{"hop": "the O–O bond passes to another pair of O", "saddles_on_the_way": 2, "film's_change": {"furthest_move": "O by 1.92 Å", "move_over_0.5_Å": "2 O and 2 Zn", "bonds_broken": "4 Zn–O", "bonds_made": "1 Ga–O and 3 Zn–O"}, "saddle": {"its_unstable_mode_moves_most": "O", "bonds": ["O–O at 1.919 Å", "O–O at 2.005 Å"], "its_anions": [{"atom": "O", "its_metals_(and_how_many_O_each_has)": "Ga at 1.87 Å (6 O), Zn at 1.91 Å (4 O)", "Bader_charge_e": -1.0}, {"atom": "O", "its_metals_(and_how_many_O_each_has)": "Ga at 1.99 Å (5 O), Zn at 2.03 Å (4 O), Zn at 2.16 Å (5 O)", "Bader_charge_e": -1.08}, {"atom": "O", "its_metals_(and_how_many_O_each_has)": "Zn at 1.95 Å (4 O), Ga at 2.07 Å (6 O), Zn at 2.07 Å (5 O)", "Bader_charge_e": -0.73}], "moving_O's_metals": "Zn at 1.95 Å (4 O), Ga at 2.07 Å (6 O), Zn at 2.07 Å (5 O)", "atoms_within_3.5_Å_of_the_moving_O_xyz": "O 0.00 0.00 0.00; O -1.76 0.77 -0.01; Zn -0.75 -1.78 -0.26; O 1.84 -0.57 0.55; Ga -0.52 1.72 1.02; Zn 1.58 0.99 -0.92; O 0.71 2.66 -0.30; O 0.98 1.58 2.17; O -1.37 -2.24 1.50; Ga 1.84 -0.03 2.47; O 0.70 -2.96 -0.93; O -1.58 0.75 2.73; Zn 2.42 -2.33 -0.26; Ga -2.22 -0.92 2.39; O 2.31 0.35 -2.54", "imaginary_wavenumber_cm⁻¹": 279}, "end": {"it_is": "a peroxide ion", "bonds": ["O–O at 1.495 Å"], "its_anions": [{"atom": "O", "its_metals_(and_how_many_O_each_has)": "Ga at 1.89 Å (5 O), Zn at 2.03 Å (4 O)", "Bader_charge_e": -0.74}, {"atom": "O", "its_metals_(and_how_many_O_each_has)": "Zn at 2.00 Å (4 O), Zn at 2.10 Å (4 O)", "Bader_charge_e": -0.65}]}, "end_over_the_start_eV": {"r²SCAN": 0.07, "HSE06": 0.04, "DD-PBE0": 0.06, "HISS": 0.13, "HSE06, relaxed": 0.04}, "barrier_eV": {"r²SCAN": 1.01, "HSE06": 1.44, "DD-PBE0": 1.55, "HISS": 1.84, "HSE06, relaxed": 1.43}, "barrier's_range_across_methods": {"eV": 0.83, "percent_of_their_mean": 57}, "zero-point_change_eV": -0.05, "rates": {"100 °C": {"prefactor_THz": 43.0, "log10_of_the_rate_per_second": {"r²SCAN": 0.0, "HSE06": -5.8, "DD-PBE0": -7.2, "HISS": -11.2, "HSE06, relaxed": -5.6}, "range_in_decades": 11.2}, "250 °C": {"prefactor_THz": 35.0, "log10_of_the_rate_per_second": {"r²SCAN": 3.8, "HSE06": -0.3, "DD-PBE0": -1.3, "HISS": -4.2, "HSE06, relaxed": -0.2}, "range_in_decades": 8.0}, "400 °C": {"prefactor_THz": 32.0, "log10_of_the_rate_per_second": {"r²SCAN": 5.9, "HSE06": 2.7, "DD-PBE0": 1.9, "HISS": -0.3, "HSE06, relaxed": 2.8}, "range_in_decades": 6.2}}}], "barriers_of_the_other_hops_that_were_found,_in_r²SCAN_at_the_lower_cutoff_eV": [1.85, 2.02], "notes": ["While its hops were searched, it settled 0.16 eV under the first search's lowest form, in r²SCAN, and they start from there.", "r²SCAN's search also met a minimum 0.15 eV under the start, with the defect 3.0 Å away and 5 of the atoms moved by over 0.5 Å.", "In r²SCAN, HSE06, DD-PBE0, HISS and relaxed HSE06, another charge's lowest form lies under the top of every hop that was found, so it may sooner change its charge in a film that has free electrons. Doing so in place may take more."]}], "note_on_the_runs": "A run of rough relaxations has up to four, with the time of all and the steps of the longest.", "run_times": ["rough r²SCAN relaxations of a search, in our DFT code, 21 runs (155 atoms): 148 to 2,802 s each on 4 vCPUs (AMD EPYC, AMD EPYC 9755, Intel Xeon).", "rough r²SCAN bands, with their saddles and descents, in our DFT code, 32 runs (155 atoms): 194 to 3,906 s each on 4 vCPUs (AMD EPYC, AMD EPYC 9755, Intel Xeon).", "r²SCAN saddle search and single point, in our DFT code, 3 runs (155 atoms): 234 to 380 s each on 8 vCPUs (AMD EPYC 9755, Intel Xeon).", "single points in HSE06, DD-PBE0, HISS, with the search for lower states, in our DFT code, 6 runs (155 atoms): 35 to 62 s each on one H100.", "HSE06 saddle search and single point, in our DFT code, 3 runs (155 atoms): 24 to 29 s each on one H100.", "r²SCAN relaxation and single point, in our DFT code, 3 runs (155 atoms): 186 to 228 s each on 8 vCPUs (AMD EPYC 9755).", "HSE06 relaxation and single point, in our DFT code, 3 runs (155 atoms): 20 to 21 s each on one H100.", "the whole cell's rough r²SCAN force constants, by finite differences, in our DFT code, 5 runs (155 atoms): 141 to 202 s each on one H100."]}